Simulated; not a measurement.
{"formula": "SrPdAl3", "space_group": "Cmcm", "property": "plasma frequency and Fermi velocity", "method": {"name": "r²SCAN", "program": "The DFT code and BoltzTraP2 26.3.1", "known_error": "In our tests on 28 metals, its plasma frequencies missed the measured ones by 13% in the median and were mostly too high, most of all in the magnets Fe and FeSn, at 1.7 and 2.6 times the measured."}, "notes": ["BoltzTraP2 interpolated the bands from 1205 irreducible k-points. The sums over the Fermi surface are at 300 K, without spin–orbit coupling. The plasma frequency is Drude's, unscreened. All electrons are taken to have one mean free path λ, which isn't calculated. Correlations that make electrons heavier are left out."], "values": {"plasma_frequency_eV": 3.96, "rms_fermi_velocity_1e5_m_per_s": 6.64, "resistivity_times_mean_free_path_1e-16_ohm_m2": 21.9, "lowest_plasma_frequency_eV": 3.7, "highest_plasma_frequency_eV": 4.14, "resistivity_times_mean_free_path_along_best_axis_1e-16_ohm_m2": 20.4, "resistivity_times_mean_free_path_along_worst_axis_1e-16_ohm_m2": 24.6}, "structure": {"cell": {"a": 6.46, "b": 10.621, "c": 6.037}, "sites": [["Sr", "4c", 0, 0.2356, 0.25], ["Pd", "4c", 0, 0.9, 0.25], ["Al", "4c", 0, 0.663, 0.25], ["Al", "8e", 0.2756, 0, 0]], "relaxed_in": "r²SCAN", "starting_structure": "a guess, made by putting other elements into another crystal's structure, and relaxing or resizing it with learned potentials"}, "ground_state": {"method": "r²SCAN", "program": "dft", "energy_above_hull_meV_per_atom": 13, "magnetic_order": "none"}, "notes_on_the_results": {"notes": ["The plasma frequency is 4.14 eV along c, 4.03 along a and 3.70 along b, with a root mean square of 3.96. On their own k-mesh, these sums have 0.28 states per eV and atom at the Fermi level.", "The resistivity times λ is 20.4 × 10⁻¹⁶ Ω m² along c, 21.0 along a and 24.6 along b, with a harmonic mean of 21.9."]}, "run_times": {"this_property": ["r²SCAN single point with band energies, 7 runs (10 atoms, 240 k-points): from 8 s (bands at 72 k-points) to 19 s (bands at 1,205 k-points) on 16 vCPUs (AMD EPYC), summing to 80 s.", "BoltzTraP2, band interpolation and Boltzmann transport, 4 runs (10 atoms, 6 bands): from 5 s (414 irreducible k-points) to 10 s (1,205 irreducible k-points) on 4 vCPUs (AMD EPYC), summing to 27 s.", "Together these used 23 vCPU-minutes."]}}